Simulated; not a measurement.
{"formula": "Mg3Rh2", "space_group": "I4/mmm", "property": "plasma frequency and Fermi velocity", "method": {"name": "r²SCAN", "program": "The DFT code and BoltzTraP2 26.3.1", "known_error": "In our tests on 28 metals, its plasma frequencies missed the measured ones by 13% in the median and were mostly too high, most of all in the magnets Fe and FeSn, at 1.7 and 2.6 times the measured."}, "notes": ["BoltzTraP2 interpolated the bands from 244 irreducible k-points. The sums over the Fermi surface are at 300 K, without spin–orbit coupling. The plasma frequency is Drude's, unscreened. All electrons are taken to have one mean free path λ, which isn't calculated. Correlations that make electrons heavier are left out."], "values": {"plasma_frequency_eV": 5.64, "rms_fermi_velocity_1e5_m_per_s": 7.36, "resistivity_times_mean_free_path_1e-16_ohm_m2": 11.7, "lowest_plasma_frequency_eV": 5.59, "highest_plasma_frequency_eV": 5.75, "resistivity_times_mean_free_path_along_best_axis_1e-16_ohm_m2": 11.6, "resistivity_times_mean_free_path_along_worst_axis_1e-16_ohm_m2": 11.9}, "structure": {"cell": {"a": 3.163, "c": 15.913}, "sites": [["Mg", "2a", 0, 0, 0], ["Mg", "4e", 0, 0, 0.185], ["Rh", "4e", 0, 0, 0.4012]], "relaxed_in": "r²SCAN", "starting_structure": "a guess, made by putting other elements into another crystal's structure, and relaxing or resizing it with learned potentials"}, "ground_state": {"method": "r²SCAN", "program": "dft", "energy_above_hull_meV_per_atom": 0, "magnetic_order": "none"}, "notes_on_the_results": {"notes": ["The plasma frequency is 5.59 eV in the ab plane and 5.75 along c, with a root mean square of 5.64. On their own k-mesh, these sums have 0.36 states per eV and atom at the Fermi level.", "The resistivity times λ is 11.6 × 10⁻¹⁶ Ω m² in the ab plane and 11.9 along c, with a harmonic mean of 11.7."]}, "run_times": {"this_property": ["r²SCAN single point with band energies, 3 runs (5 atoms, 675 k-points): from 10 s (bands at 108 k-points) to 15 s (bands at 320 k-points) on 4 vCPUs (AMD EPYC), summing to 37 s.", "BoltzTraP2, band interpolation and Boltzmann transport, 2 runs (5 atoms, 5 bands): 12 s (108 irreducible k-points) and 13 s (244 irreducible k-points) on 4 vCPUs (AMD EPYC).", "Together these used 4.1 vCPU-minutes."]}}